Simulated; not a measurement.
{"property": "wetting of a surface by a metal: the energies of its first pseudomorphic layers", "metal": "Nb", "substrate": "Al(100)", "series": ["Whole layers on Al(100), by the metal", "Whole layers of Nb, by the substrate"], "slab": "The slab was cut from the bulk crystal, and its lowest 2 atoms are held. Its cell has 9 atoms.", "method": "Plane-wave PAW DFT, with a dipole correction, a 17×17 k-mesh and 0.15 eV of Gaussian smearing, from which the energies are extrapolated to none. r²SCAN+rVV10 (cutoff 450 eV) chose the structures. PBEsol (420 eV), rev-vdW-DF2 (420 eV) and RPBE (420 eV) relaxed those again wherever they give a value, with no wider search. Each of these has its own lattice constant. In the DFT code each final energy had a search for lower electronic states with collinear spins, which doesn't try every magnetic order. There is no spin–orbit, zero-point or thermal term, and no vibrations were calculated. The free atom is in each method's lowest state, which needn't be the real atom's.", "search": "Each layer has one atom in the face's smallest cell. It was relaxed from each deep hollow of the best stack so far. Each method then relaxed the best again from a shifted start with no symmetry, while the other places may be saddles. The buried layer began as the first, with its atom and the substrate's top one swapped. The face's smallest cell allows nothing with a longer period, such as a slightly denser or looser layer, a dislocation, a ripple, or an alloy or antiferromagnetic order within a layer, any of which could lie lower. The clean face is unreconstructed too, which favours wetting where the real one reconstructs.", "definitions": "A layer's energy is the best stack's with it less the best without it, for each atom, over the unstrained bulk metal. If the first is negative, a whole layer is lower than large islands on this bare surface, so the metal wets it in equilibrium. If it's positive, this pseudomorphic layer alone doesn't wet.", "known_errors": "This method missed our own mark against measurements. In r²SCAN+rVV10 the first layer's sign gave the observed growth in 29 of 35 pairs, and wrongly said 'wets' in 1 and 'does not wet' in 5, while guessing that metals alone are wetted gets 29. Most of the latter misses are cobalt's. Real growth needn't be in equilibrium, and no nitride or carbide was among those pairs. On twelve of their own faces, metals' layers, which should be zero, were within 0.04 eV of it (about 1% of their cohesive energies). The smallest cell can hold a layer that isn't stable. Growing a stack layer by layer can miss a lower one. ", "doubts": ["Some of these results are doubtful; see the notes after them."], "layers'_energies_over_the_bulk_metal_eV": {"layer 1": {"r²SCAN+rVV10": 0.48, "PBEsol": 0.55, "rev-vdW-DF2": 0.6, "RPBE": 0.47}, "layer 2": {"r²SCAN+rVV10": 0.08, "PBEsol": 0.11, "rev-vdW-DF2": 0.1, "RPBE": 0.08}, "layer 3": {"r²SCAN+rVV10": 0.11, "PBEsol": 0.16, "rev-vdW-DF2": 0.16, "RPBE": 0.13}}, "agreement_on_the_sign": {"layer 1": "all 4 methods agree", "layer 2": "all 4 methods agree", "layer 3": "all 4 methods agree"}, "first_layer's_change_of_the_surface_energy_J_per_m2": {"r²SCAN+rVV10": 0.96, "PBEsol": 1.1, "rev-vdW-DF2": 1.17, "RPBE": 0.92}, "first_layer's_binding_against_free_atoms_eV": {"r²SCAN+rVV10": 6.28, "PBEsol": 7.15, "rev-vdW-DF2": 6.75, "RPBE": 5.91}, "first_layer_buried_under_the_substrate's_top_layer_over_lying_on_it_eV": {"r²SCAN+rVV10": -0.91, "PBEsol": -0.9, "rev-vdW-DF2": -0.92, "RPBE": -0.83}, "free_atom's_unpaired_electrons": {"r²SCAN+rVV10": 5.0, "PBEsol": 5.0, "rev-vdW-DF2": 5.0, "RPBE": 5.0}, "bulk_metal_cohesive_energy_eV": {"r²SCAN+rVV10": 6.76, "PBEsol": 7.7, "rev-vdW-DF2": 7.34, "RPBE": 6.39}, "in_r²SCAN+rVV10": {"surface_cell_ang": [[2.821, 0.0], [0.0, 2.821]], "bulk_metal": "bcc, with a = 3.294 Å", "principal_strains_of_the_layers_percent": {"against its own bcc (100)": [-14.4, -14.4], "against fcc (100) at the same volume per atom": [-3.9, -3.9]}, "clean_slab": {"work_function_eV": 4.38}, "with 1 layer": {"neighbours_beneath_from_the_first_layer_up": ["4 Al at 2.79 Å, and straight above Al at a depth of 4.02 Å"], "Hirshfeld_moments_from_the_first_layer_up_muB": [0.0], "top_layer's_d_band_centre_within_-10_to_8_eV_of_the_Fermi_level_eV": 0.71, "work_function_eV": 5.16, "atoms_ang": ["Al 0.000 0.000 2.000", "Al 1.410 1.410 3.995", "Al 0.000 0.000 5.988", "Al 1.410 1.410 7.972", "Al 0.000 0.000 9.966", "Al 1.410 1.410 11.949", "Al 0.000 0.000 13.928", "Al 1.410 1.410 15.945", "Al 0.000 0.000 18.012", "Nb 1.410 1.410 19.968"]}, "with 2 layers": {"neighbours_beneath_from_the_first_layer_up": ["4 Al at 2.87 Å, and straight above Al at a depth of 4.11 Å", "4 Nb at 3.04 Å, and straight above Al at a depth of 4.35 Å"], "Hirshfeld_moments_from_the_first_layer_up_muB": [0.0, 0.0], "top_layer's_d_band_centre_within_-10_to_8_eV_of_the_Fermi_level_eV": 0.86, "work_function_eV": 4.73, "atoms_ang": ["Al 0.000 0.000 2.000", "Al 1.410 1.410 3.995", "Al 0.000 0.000 5.992", "Al 1.410 1.410 7.977", "Al 0.000 0.000 9.980", "Al 1.410 1.410 11.965", "Al 0.000 0.000 13.956", "Al 1.410 1.410 15.971", "Al 0.000 0.000 18.026", "Nb 1.410 1.410 20.083", "Nb 2.821 2.821 22.373"]}, "with 3 layers": {"neighbours_beneath_from_the_first_layer_up": ["4 Al at 2.85 Å, and straight above Al at a depth of 4.06 Å", "4 Nb at 3.14 Å, and straight above Al at a depth of 4.46 Å", "4 Nb at 3.02 Å, and straight above Nb at a depth of 4.69 Å"], "Hirshfeld_moments_from_the_first_layer_up_muB": [0.0, 0.0, 0.0], "top_layer's_d_band_centre_within_-10_to_8_eV_of_the_Fermi_level_eV": 0.83, "work_function_eV": 4.58, "atoms_ang": ["Al 0.000 0.000 2.000", "Al 1.410 1.410 3.995", "Al 0.000 0.000 5.988", "Al 1.410 1.410 7.971", "Al 0.000 0.000 9.971", "Al 1.410 1.410 11.952", "Al 0.000 0.000 13.933", "Al 1.410 1.410 15.954", "Al 0.000 0.000 17.986", "Nb 1.410 1.410 20.016", "Nb 2.821 2.821 22.442", "Nb 4.232 4.232 24.707"]}, "with the buried layer": {"top_atoms_ang": ["Al 0.000 0.000 13.896", "Al 1.410 1.410 15.937", "Nb 0.000 0.000 18.001", "Al 1.410 1.410 20.053"]}}, "notes_on_the_results": {"doubts": ["The program questioned the state or energy of the free atom in PBEsol (fractionally_occupied_shell) and the free atom in rev-vdW-DF2 (fractionally_occupied_shell)."]}, "run_times": ["r²SCAN+rVV10 relaxation of a bulk metal in the DFT code, 2 runs (1 atoms): 7 to 10 s each on 8 vCPUs (AMD EPYC).", "r²SCAN+rVV10 relaxation of a clean slab (9 atoms): 28 s on 16 vCPUs (AMD EPYC).", "r²SCAN+rVV10 relaxation of whole layers, with the search for lower states, in the DFT code, 4 runs (10 to 12 atoms): 60 to 131 s each on 8 vCPUs (AMD EPYC).", "r²SCAN+rVV10 relaxation of whole layers from a shifted start, with no symmetry, in the DFT code, 8 runs (10 to 12 atoms): 41 to 124 s each on 8 vCPUs (AMD EPYC).", "PBEsol relaxation of a bulk metal in the DFT code, 2 runs (1 atoms): 5 to 8 s each on 8 vCPUs (AMD EPYC).", "PBEsol relaxation of a clean slab (9 atoms): 7 s on 16 vCPUs (AMD EPYC).", "PBEsol relaxation of whole layers, with the search for lower states, in the DFT code, 4 runs (10 to 12 atoms): 29 to 103 s each on 8 vCPUs (AMD EPYC).", "PBEsol relaxation of whole layers from a shifted start, with no symmetry, in the DFT code, 4 runs (10 to 12 atoms): 25 to 60 s each on 8 vCPUs (AMD EPYC).", "rev-vdW-DF2 relaxation of a bulk metal in the DFT code, 2 runs (1 atoms): 6 to 9 s each on 8 vCPUs (AMD EPYC).", "rev-vdW-DF2 relaxation of a clean slab (9 atoms): 8 s on 16 vCPUs (AMD EPYC).", "rev-vdW-DF2 relaxation of whole layers, with the search for lower states, in the DFT code, 4 runs (10 to 12 atoms): 43 to 93 s each on 8 vCPUs (AMD EPYC).", "rev-vdW-DF2 relaxation of whole layers from a shifted start, with no symmetry, in the DFT code, 4 runs (10 to 12 atoms): 36 to 127 s each on 8 vCPUs (AMD EPYC).", "RPBE relaxation of a bulk metal in the DFT code, 2 runs (1 atoms): 6 to 8 s each on 8 vCPUs (AMD EPYC).", "RPBE relaxation of a clean slab (9 atoms): 6 s on 16 vCPUs (AMD EPYC).", "RPBE relaxation of whole layers, with the search for lower states, in the DFT code, 4 runs (10 to 12 atoms): 32 to 94 s each on 8 vCPUs (AMD EPYC).", "RPBE relaxation of whole layers from a shifted start, with no symmetry, in the DFT code, 4 runs (10 to 12 atoms): 36 to 91 s each on 8 vCPUs (AMD EPYC).", "r²SCAN+rVV10 single point of a clean slab, with the search for lower states, in the DFT code (9 atoms): 28 s on 16 vCPUs (AMD EPYC).", "r²SCAN+rVV10 states of a free atom in the DFT code (1 atoms): 89 s on 8 vCPUs (AMD EPYC).", "PBEsol single point of a clean slab, with the search for lower states, in the DFT code (9 atoms): 17 s on 16 vCPUs (AMD EPYC).", "PBEsol states of a free atom in the DFT code (1 atoms): 28 s on 8 vCPUs (AMD EPYC).", "rev-vdW-DF2 single point of a clean slab, with the search for lower states, in the DFT code (9 atoms): 21 s on 16 vCPUs (AMD EPYC).", "rev-vdW-DF2 states of a free atom in the DFT code (1 atoms): 267 s on 8 vCPUs (AMD EPYC).", "RPBE single point of a clean slab, with the search for lower states, in the DFT code (9 atoms): 20 s on 16 vCPUs (AMD EPYC).", "RPBE states of a free atom in the DFT code (1 atoms): 17 s on 8 vCPUs (AMD EPYC)."]}